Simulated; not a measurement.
{"material": "P-3m1 PtTe₂(0001) on P2₁/c HfO₂(10-1)", "family": "metals on semiconductors and insulators", "design": {"substrate": "HfO2", "film": "PtTe2", "fit": 1}, "method": "One abrupt interface between two stoichiometric slabs in vacuum, at 0 K, with the film strained to the substrate. Each crystal was relaxed beforehand in r²SCAN+rVV10 in VASP. The learned potential PET-MAD ranked its faces and endings, and with D3 chose the arrangement, and but for a ferromagnet set the film's thinning and inner displacements and each slab's far face, which DFT holds as they are. r²SCAN+rVV10 in our DFT code (PAW, 480 eV, dipole correction) relaxed up to 6 Å on each side of the interface, and the same atoms of each slab alone, for up to three pairs of endings. The values are those of the pair with the highest work of separation less what its two cuts cost in the potential. Band edges are those of the unstrained bulk crystals in HSE06, plus any spin–orbit shift from r²SCAN in VASP, lined up by the atoms' potentials in each slab's middle, and followed to the interface along any field there.", "check_against_measurements": {"summary": "The barriers were compared with published measurements on 249 pairs, whatever face was measured and with a pair's two barriers related by its measured gap, and were 0.45 eV off for electrons and 0.53 for holes (root mean square), with the largest misses on wide gaps. Their differences between two substrates under one metal beat predicting none, though for electrons only narrowly without the gaps of over 5 eV, but those between two metals on one substrate didn't: they were 0.44 eV off against 0.38, though 70% of those measured at 0.2 eV or more had the right sign. The works were compared with those of 62 pairs, mostly from liquid drops on ceramics or glass and then raised by 28% (the median by which the solid metals' calculated surface energies exceed their liquids' measured surface tensions), and were 0.76 J/m² too high on average, most of all on nitrides, SiC and diamond, and their differences were worse than predicting none (1.04 against 0.54 J/m²). The dipole is unchecked. Where two metals' barriers were calculated to differ by 0.65 eV or more, the measured difference was typically a third of that, so a ranking of metals is the calculation's, and may not hold in real contacts. The 25 electron barriers that were calculated at 0.6 eV or less, with 1.5 eV or more for holes, were 0.5 eV too low on average. About a fifth of the library was added after this comparison: most of its magnets, ordered alloys and semimetals, every crystal of over 24 atoms, and those with Pr, Nd or a noble gas. Eleven electron barriers with those metals, seven of them Cr's, were then 0.77 eV off, or 0.43 without Cr on BN, which was 2.2 eV too low. Three more were stopped unfinished.", "properties": {"electron barrier": {"bar": "missed, with an error in a change of substrate of 0.63 eV, against a bar of 0.40 and 1.31 for predicting no change", "least_change_taken_as_resolved": "0.65 eV"}, "hole barrier": {"bar": "missed, with an error in a change of substrate of 0.80 eV, against a bar of 0.40 and 1.71 for predicting no change", "least_change_taken_as_resolved": "0.8 eV"}}, "failed": {"a barrier's change between two metals on one substrate": "an error of 0.44 eV, against a bar of 0.40 and 0.38 for predicting no change", "work of separation": "an error in a change of 1.04 J/m², against a bar of 0.45 and 0.54 for predicting no change"}}, "warnings": ["Nothing tests whether the two crystals would react, or whether this interface could be grown. Other faces, endings or oxygen contents can give very different values."], "caution": "Some of these results are doubtful; see the notes after them.", "substrate": {"formula": "HfO2", "space_group": "P2_1/c", "lattice_lengths_A": [5.093, 5.17, 5.267], "face": "(10-1)", "cells_in_the_ending": 1, "outer_planes_before_relaxing": "O, HfO at 0.7 Å, HfO at 1.1 Å, O₂ at 1.9 Å", "hse06_gap_eV": 5.67, "spin_orbit_coupling_included": true, "bare_ionisation_energy_eV": 7.58, "bare_electron_affinity_eV": 1.92}, "film": {"formula": "PtTe2", "space_group": "P-3m1", "lattice_lengths_A": [4.042, 4.042, 5.304], "face": "(0001)", "cells_in_the_ending": 1, "outer_planes_before_relaxing": "Te, Pt at 1.4 Å, Te at 2.7 Å", "bare_work_function_eV": 4.47}, "fit": "8 cells of PtTe₂(0001) on 3 of HfO₂(10-1), with [1-100] along [101], in 103.9 Å² and 252 atoms; the film is strained by −4.1% and −4.3% in the plane and +7.3% along its normal", "values": {"electron_barrier_eV": 2.86, "hole_barrier_eV": 2.81, "work_of_separation_J_per_m2": 0.49, "shortest_distance_across_A": 2.78, "interface_dipole_eV": -0.31}, "standard_errors": {}, "definitions": {"electron_barrier_eV": "The substrate's conduction edge less the Fermi level.", "hole_barrier_eV": "The Fermi level less the substrate's valence edge.", "work_of_separation_J_per_m2": "The energy to part the interface into two relaxed slabs, with the film still strained.", "shortest_distance_across_A": "The shortest distance between an atom of the substrate and one of the film.", "interface_dipole_eV": "How far joining raises the film's levels against the substrate's, from where a common vacuum level puts them."}, "search": ["the learned potential PET-MAD, with D3's dispersion, relaxed 32 placings, and has a work of separation of 0.54 J/m² for this one", "HfO₂ ends, before relaxing and in one cell of its face, in O, HfO at 0.7 Å, HfO at 1.1 Å, O₂ at 1.9 Å", "PtTe₂ ends, before relaxing and in one cell of its face, in Te, Pt at 1.4 Å, Te at 2.7 Å"], "other_endings": [], "bonding": "shortest distance across 2.78 Å (Te–O, the film's atom first); contacts within 1.17 times their covalent radii and 0.7 Å of both atoms' shortest: Te–Hf 3.8 per nm² at 2.98–3.51 Å", "structure": {"cell_A": [[0.0, 6.701, 0.0], [-15.511, 0.0, 0.0], [0.0, 0.0, 50.4]], "symbols": "O Hf O O Hf O O Hf O O Hf O O Hf O O Hf O O Hf O O Hf O O Hf O O Hf O O Hf O O Hf O O Hf O O Hf O O Hf O O Hf O O Hf O O Hf O O Hf O O Hf O O Hf O O Hf O O Hf O O Hf O O Hf O O Hf O O Hf O O Hf O O Hf O O Hf O O Hf O O Hf O O Hf O O Hf O O Hf O O Hf O O Hf O O Hf O O Hf O O Hf O O Hf O O Hf O O Hf O O Hf O O Hf O O Hf O O Hf O O Hf O O Hf O O Hf O O Hf O O Hf O O Hf O O Hf O O Hf O O Hf O O Hf O O Hf O O Hf O O Hf O Te Pt Te Te Pt Te Te Pt Te Te Pt Te Te Pt Te Te Pt Te Te Pt Te Te Pt Te Te Pt Te Te Pt Te Te Pt Te Te Pt Te Te Pt Te Te Pt Te Te Pt Te Te Pt Te Te Pt Te Te Pt Te Te Pt Te Te Pt Te Te Pt Te Te Pt Te Te Pt Te Te Pt Te", "substrate_atoms": 180, "positions_from_the_learned_potential_A": [[-5.58, 5.87, 6.98], [-5.34, 0.94, 7.92], [-6.39, 2.89, 7.89], [-9.11, 2.55, 8.1], [-10.25, 4.4, 8.3], [-9.37, 6.37, 8.94], [-6.84, 0.72, 9.15], [-7.6, 2.69, 9.59], [-6.49, 4.68, 9.79], [-9.01, 4.21, 10.13], [-7.96, 6.15, 10.34], [-8.63, 1.39, 10.87], [-6.05, 2.51, 11.06], [-5.39, 4.4, 11.71], [-6.41, 6.39, 11.86], [-9.09, 5.92, 12.13], [-10.13, 1.22, 12.23], [-9.49, 3.14, 12.9], [-6.91, 4.24, 13.06], [-7.54, 6.17, 13.7], [-6.5, 1.45, 13.84], [-9.01, 0.97, 14.1], [-7.97, 2.94, 14.24], [-8.6, 4.88, 14.87], [-6.02, 5.98, 15.04], [-5.38, 1.21, 15.67], [-6.42, 3.19, 15.81], [-9.09, 2.71, 16.07], [-10.13, 4.68, 16.21], [-9.49, 6.62, 16.85], [-6.91, 1.02, 17.01], [-7.54, 2.96, 17.64], [-6.5, 4.93, 17.79], [-9.01, 4.45, 18.05], [-7.97, 6.43, 18.19], [-8.6, 1.66, 18.82], [-6.02, 2.76, 18.99], [-5.38, 4.7, 19.62], [-6.42, 6.67, 19.76], [-9.09, 6.19, 20.02], [-10.13, 1.47, 20.16], [-9.49, 3.4, 20.8], [-6.91, 4.5, 20.96], [-7.55, 6.42, 21.61], [-6.5, 1.71, 21.75], [-9.0, 1.25, 21.99], [-7.97, 3.23, 22.14], [-8.64, 5.12, 22.76], [-6.09, 6.27, 23.05], [-5.38, 1.49, 23.55], [-6.42, 3.43, 23.72], [-9.04, 2.96, 24.04], [-10.15, 4.95, 24.23], [-9.35, 0.21, 24.63], [-6.64, 1.33, 25.12], [-7.63, 3.27, 25.55], [-6.52, 5.14, 25.71], [-8.97, 4.77, 25.94], [-7.93, 0.0, 25.96], [-8.38, 1.86, 26.79], [-0.41, 5.87, 6.98], [-0.17, 0.94, 7.92], [-1.22, 2.89, 7.89], [-3.94, 2.55, 8.1], [-5.08, 4.4, 8.3], [-4.2, 6.37, 8.94], [-1.67, 0.72, 9.15], [-2.43, 2.69, 9.59], [-1.32, 4.68, 9.79], [-3.84, 4.21, 10.13], [-2.79, 6.15, 10.34], [-3.46, 1.39, 10.87], [-0.88, 2.51, 11.06], [-0.22, 4.4, 11.71], [-1.24, 6.39, 11.86], [-3.92, 5.92, 12.13], [-4.96, 1.22, 12.23], [-4.32, 3.14, 12.9], [-1.74, 4.24, 13.06], [-2.37, 6.17, 13.7], [-1.33, 1.45, 13.84], [-3.84, 0.97, 14.1], [-2.8, 2.94, 14.24], [-3.43, 4.88, 14.87], [-0.85, 5.98, 15.04], [-0.21, 1.21, 15.67], [-1.25, 3.19, 15.81], [-3.92, 2.71, 16.07], [-4.96, 4.68, 16.21], [-4.32, 6.62, 16.85], [-1.74, 1.02, 17.01], [-2.37, 2.96, 17.64], [-1.33, 4.93, 17.79], [-3.84, 4.45, 18.05], [-2.8, 6.43, 18.19], [-3.43, 1.66, 18.82], [-0.85, 2.76, 18.99], [-0.21, 4.7, 19.62], [-1.25, 6.67, 19.76], [-3.92, 6.19, 20.02], [-4.96, 1.47, 20.16], [-4.32, 3.4, 20.8], [-1.74, 4.5, 20.96], [-2.38, 6.42, 21.62], [-1.33, 1.7, 21.75], [-3.83, 1.24, 22.0], [-2.8, 3.23, 22.14], [-3.49, 5.11, 22.76], [-0.92, 6.26, 23.06], [-0.21, 1.48, 23.57], [-1.25, 3.41, 23.74], [-3.88, 2.96, 24.04], [-5.0, 4.95, 24.24], [-4.16, 0.19, 24.63], [-1.5, 1.3, 25.13], [-2.5, 3.24, 25.55], [-1.36, 5.08, 25.74], [-3.83, 4.75, 25.95], [-2.78, 6.68, 26.0], [-3.26, 1.8, 26.78], [-10.75, 5.87, 6.98], [-10.51, 0.94, 7.92], [-11.56, 2.89, 7.89], [-14.28, 2.55, 8.1], [-15.42, 4.4, 8.3], [-14.54, 6.37, 8.94], [-12.01, 0.72, 9.15], [-12.77, 2.69, 9.59], [-11.66, 4.68, 9.79], [-14.18, 4.21, 10.13], [-13.13, 6.15, 10.34], [-13.8, 1.39, 10.87], [-11.22, 2.51, 11.06], [-10.56, 4.4, 11.71], [-11.58, 6.39, 11.86], [-14.26, 5.92, 12.13], [-15.3, 1.22, 12.23], [-14.66, 3.14, 12.9], [-12.08, 4.24, 13.06], [-12.71, 6.17, 13.7], [-11.67, 1.45, 13.84], [-14.18, 0.97, 14.1], [-13.14, 2.94, 14.24], [-13.77, 4.88, 14.87], [-11.19, 5.98, 15.04], [-10.56, 1.21, 15.67], [-11.59, 3.19, 15.81], [-14.26, 2.71, 16.07], [-15.3, 4.68, 16.21], [-14.66, 6.62, 16.85], [-12.08, 1.02, 17.01], [-12.71, 2.96, 17.64], [-11.67, 4.93, 17.79], [-14.18, 4.45, 18.05], [-13.14, 6.43, 18.19], [-13.77, 1.66, 18.82], [-11.19, 2.76, 18.99], [-10.56, 4.7, 19.62], [-11.59, 6.67, 19.76], [-14.26, 6.19, 20.02], [-15.3, 1.47, 20.16], [-14.66, 3.4, 20.8], [-12.08, 4.5, 20.96], [-12.73, 6.42, 21.62], [-11.68, 1.71, 21.73], [-14.18, 1.25, 22.01], [-13.15, 3.24, 22.14], [-13.82, 5.12, 22.78], [-11.24, 6.26, 23.01], [-10.54, 1.49, 23.52], [-11.58, 3.43, 23.71], [-14.23, 2.96, 24.07], [-15.34, 4.96, 24.28], [-14.54, 0.21, 24.7], [-11.85, 1.29, 25.03], [-12.79, 3.26, 25.53], [-11.67, 5.1, 25.7], [-14.12, 4.76, 25.97], [-13.05, 6.68, 25.98], [-13.39, 1.84, 26.85], [-8.46, 2.08, 43.42], [-6.52, 0.96, 41.94], [-6.52, 3.2, 40.48], [-8.46, 2.09, 37.63], [-6.52, 0.98, 36.16], [-6.52, 3.21, 34.71], [-8.46, 2.05, 31.73], [-6.51, 0.97, 30.25], [-6.46, 3.23, 28.81], [-12.34, 2.08, 43.42], [-10.4, 0.96, 41.94], [-10.4, 3.2, 40.48], [-12.34, 2.09, 37.63], [-10.4, 0.98, 36.16], [-10.4, 3.21, 34.71], [-12.29, 2.06, 31.82], [-10.41, 0.95, 30.28], [-10.47, 3.2, 28.82], [-10.4, 5.43, 43.42], [-8.46, 4.32, 41.94], [-8.46, 6.55, 40.48], [-10.4, 5.44, 37.63], [-8.46, 4.33, 36.16], [-8.46, 6.56, 34.71], [-10.36, 5.41, 31.79], [-8.46, 4.27, 30.28], [-8.45, 6.49, 28.89], [-0.7, 2.08, 43.42], [-14.28, 0.96, 41.94], [-14.28, 3.2, 40.48], [-0.7, 2.09, 37.63], [-14.28, 0.98, 36.16], [-14.27, 3.21, 34.71], [-0.72, 2.11, 31.92], [-14.3, 0.99, 30.46], [-14.39, 3.24, 29.03], [-14.28, 5.43, 43.42], [-12.34, 4.32, 41.94], [-12.34, 6.55, 40.48], [-14.28, 5.44, 37.63], [-12.34, 4.33, 36.16], [-12.34, 6.56, 34.71], [-14.22, 5.47, 31.97], [-12.35, 4.29, 30.41], [-12.44, 6.5, 28.98], [-4.58, 2.08, 43.42], [-2.64, 0.96, 41.94], [-2.64, 3.2, 40.48], [-4.58, 2.09, 37.63], [-2.64, 0.98, 36.16], [-2.64, 3.21, 34.71], [-4.64, 2.12, 31.79], [-2.64, 1.01, 30.42], [-2.52, 3.28, 29.0], [-2.64, 5.43, 43.42], [-0.7, 4.32, 41.94], [-0.7, 6.55, 40.48], [-2.64, 5.44, 37.63], [-0.7, 4.33, 36.16], [-0.7, 6.56, 34.71], [-2.73, 5.5, 31.92], [-0.71, 4.39, 30.58], [-0.73, 6.55, 28.98], [-6.52, 5.43, 43.42], [-4.58, 4.32, 41.94], [-4.58, 6.55, 40.48], [-6.52, 5.44, 37.63], [-4.58, 4.33, 36.16], [-4.58, 6.56, 34.71], [-6.55, 5.44, 31.74], [-4.57, 4.35, 30.33], [-4.48, 6.55, 28.86]], "relaxed_positions_A": [[-5.58, 5.87, 6.98], [-5.34, 0.94, 7.92], [-6.39, 2.89, 7.89], [-9.11, 2.55, 8.1], [-10.25, 4.4, 8.3], [-9.37, 6.37, 8.94], [-6.84, 0.72, 9.15], [-7.6, 2.69, 9.59], [-6.49, 4.68, 9.79], [-9.01, 4.21, 10.13], [-7.96, 6.15, 10.34], [-8.63, 1.39, 10.87], [-6.05, 2.51, 11.06], [-5.39, 4.4, 11.71], [-6.41, 6.39, 11.86], [-9.09, 5.92, 12.13], [-10.13, 1.22, 12.23], [-9.49, 3.14, 12.9], [-6.91, 4.24, 13.06], [-7.54, 6.17, 13.7], [-6.5, 1.45, 13.84], [-9.01, 0.97, 14.1], [-7.97, 2.94, 14.24], [-8.6, 4.88, 14.87], [-6.02, 5.98, 15.04], [-5.38, 1.21, 15.67], [-6.42, 3.19, 15.81], [-9.09, 2.71, 16.07], [-10.13, 4.68, 16.21], [-9.49, 6.62, 16.85], [-6.91, 1.02, 17.01], [-7.54, 2.96, 17.64], [-6.5, 4.93, 17.79], [-9.01, 4.45, 18.05], [-7.97, 6.43, 18.19], [-8.6, 1.66, 18.82], [-6.02, 2.76, 18.99], [-5.38, 4.7, 19.62], [-6.42, 6.67, 19.76], [-9.09, 6.19, 20.02], [-10.13, 1.47, 20.16], [-9.49, 3.4, 20.8], [-6.91, 4.5, 20.96], [-7.55, 6.43, 21.61], [-6.5, 1.72, 21.73], [-8.99, 1.25, 21.99], [-7.97, 3.24, 22.13], [-8.63, 5.13, 22.77], [-6.07, 6.27, 23.01], [-5.38, 1.49, 23.54], [-6.41, 3.44, 23.71], [-9.06, 2.97, 24.03], [-10.15, 4.97, 24.22], [-9.38, 0.23, 24.65], [-6.69, 1.32, 25.06], [-7.64, 3.28, 25.54], [-6.52, 5.14, 25.7], [-8.97, 4.77, 25.92], [-7.94, 0.01, 25.95], [-8.34, 1.88, 26.81], [-0.41, 5.87, 6.98], [-0.17, 0.94, 7.92], [-1.22, 2.89, 7.89], [-3.94, 2.55, 8.1], [-5.08, 4.4, 8.3], [-4.2, 6.37, 8.94], [-1.67, 0.72, 9.15], [-2.43, 2.69, 9.59], [-1.32, 4.68, 9.79], [-3.84, 4.21, 10.13], [-2.79, 6.15, 10.34], [-3.46, 1.39, 10.87], [-0.88, 2.51, 11.06], [-0.22, 4.4, 11.71], [-1.24, 6.39, 11.86], [-3.92, 5.92, 12.13], [-4.96, 1.22, 12.23], [-4.32, 3.14, 12.9], [-1.74, 4.24, 13.06], [-2.37, 6.17, 13.7], [-1.33, 1.45, 13.84], [-3.84, 0.97, 14.1], [-2.8, 2.94, 14.24], [-3.43, 4.88, 14.87], [-0.85, 5.98, 15.04], [-0.21, 1.21, 15.67], [-1.25, 3.19, 15.81], [-3.92, 2.71, 16.07], [-4.96, 4.68, 16.21], [-4.32, 6.62, 16.85], [-1.74, 1.02, 17.01], [-2.37, 2.96, 17.64], [-1.33, 4.93, 17.79], [-3.84, 4.45, 18.05], [-2.8, 6.43, 18.19], [-3.43, 1.66, 18.82], [-0.85, 2.76, 18.99], [-0.21, 4.7, 19.62], [-1.25, 6.67, 19.76], [-3.92, 6.19, 20.02], [-4.96, 1.47, 20.16], [-4.32, 3.4, 20.8], [-1.74, 4.5, 20.96], [-2.38, 6.42, 21.62], [-1.33, 1.71, 21.74], [-3.83, 1.25, 22.0], [-2.8, 3.23, 22.13], [-3.47, 5.12, 22.77], [-0.9, 6.26, 23.03], [-0.21, 1.49, 23.56], [-1.25, 3.42, 23.73], [-3.89, 2.96, 24.04], [-5.0, 4.96, 24.24], [-4.19, 0.21, 24.65], [-1.55, 1.29, 25.06], [-2.5, 3.24, 25.54], [-1.36, 5.08, 25.73], [-3.82, 4.75, 25.94], [-2.79, 6.67, 26.0], [-3.21, 1.81, 26.8], [-10.75, 5.87, 6.98], [-10.51, 0.94, 7.92], [-11.56, 2.89, 7.89], [-14.28, 2.55, 8.1], [-15.42, 4.4, 8.3], [-14.54, 6.37, 8.94], [-12.01, 0.72, 9.15], [-12.77, 2.69, 9.59], [-11.66, 4.68, 9.79], [-14.18, 4.21, 10.13], [-13.13, 6.15, 10.34], [-13.8, 1.39, 10.87], [-11.22, 2.51, 11.06], [-10.56, 4.4, 11.71], [-11.58, 6.39, 11.86], [-14.26, 5.92, 12.13], [-15.3, 1.22, 12.23], [-14.66, 3.14, 12.9], [-12.08, 4.24, 13.06], [-12.71, 6.17, 13.7], [-11.67, 1.45, 13.84], [-14.18, 0.97, 14.1], [-13.14, 2.94, 14.24], [-13.77, 4.88, 14.87], [-11.19, 5.98, 15.04], [-10.56, 1.21, 15.67], [-11.59, 3.19, 15.81], [-14.26, 2.71, 16.07], [-15.3, 4.68, 16.21], [-14.66, 6.62, 16.85], [-12.08, 1.02, 17.01], [-12.71, 2.96, 17.64], [-11.67, 4.93, 17.79], [-14.18, 4.45, 18.05], [-13.14, 6.43, 18.19], [-13.77, 1.66, 18.82], [-11.19, 2.76, 18.99], [-10.56, 4.7, 19.62], [-11.59, 6.67, 19.76], [-14.26, 6.19, 20.02], [-15.3, 1.47, 20.16], [-14.66, 3.4, 20.8], [-12.08, 4.5, 20.96], [-12.72, 6.43, 21.62], [-11.68, 1.72, 21.72], [-14.18, 1.25, 22.01], [-13.15, 3.24, 22.14], [-13.81, 5.13, 22.79], [-11.2, 6.26, 22.97], [-10.54, 1.5, 23.51], [-11.57, 3.44, 23.7], [-14.24, 2.97, 24.06], [-15.35, 4.96, 24.28], [-14.58, 0.23, 24.73], [-11.94, 1.28, 24.93], [-12.79, 3.28, 25.51], [-11.68, 5.13, 25.69], [-14.12, 4.76, 25.96], [-13.06, 6.7, 25.97], [-13.31, 1.88, 26.87], [-8.46, 2.09, 43.48], [-6.52, 0.98, 41.99], [-6.52, 3.21, 40.54], [-8.46, 2.1, 37.68], [-6.52, 0.99, 36.22], [-6.52, 3.22, 34.76], [-8.46, 2.05, 31.7], [-6.51, 0.97, 30.27], [-6.44, 3.22, 28.83], [-12.34, 2.09, 43.48], [-10.4, 0.98, 41.99], [-10.4, 3.21, 40.54], [-12.34, 2.1, 37.68], [-10.4, 0.99, 36.22], [-10.4, 3.22, 34.76], [-12.27, 2.06, 31.81], [-10.41, 0.95, 30.28], [-10.46, 3.19, 28.81], [-10.4, 5.44, 43.48], [-8.46, 4.33, 41.99], [-8.46, 6.56, 40.54], [-10.4, 5.45, 37.68], [-8.46, 4.34, 36.22], [-8.46, 6.57, 34.76], [-10.35, 5.41, 31.75], [-8.45, 4.27, 30.27], [-8.44, 6.49, 28.88], [-0.71, 2.09, 43.48], [-14.28, 0.98, 41.99], [-14.28, 3.21, 40.54], [-0.71, 2.1, 37.68], [-14.28, 0.99, 36.22], [-14.28, 3.22, 34.76], [-0.7, 2.08, 31.96], [-14.29, 0.97, 30.49], [-14.41, 3.21, 29.06], [-14.28, 5.44, 43.48], [-12.34, 4.33, 41.99], [-12.34, 6.56, 40.54], [-14.28, 5.45, 37.68], [-12.34, 4.34, 36.22], [-12.34, 6.57, 34.76], [-14.2, 5.44, 31.98], [-12.35, 4.27, 30.41], [-12.44, 6.49, 28.98], [-4.59, 2.09, 43.48], [-2.65, 0.98, 41.99], [-2.65, 3.21, 40.54], [-4.58, 2.1, 37.68], [-2.65, 0.99, 36.22], [-2.64, 3.22, 34.76], [-4.65, 2.09, 31.81], [-2.64, 0.99, 30.48], [-2.53, 3.26, 29.07], [-2.65, 5.44, 43.48], [-0.71, 4.33, 41.99], [-0.71, 6.56, 40.54], [-2.65, 5.45, 37.68], [-0.71, 4.34, 36.22], [-0.71, 6.57, 34.76], [-2.72, 5.47, 31.96], [-0.71, 4.35, 30.64], [-0.72, 6.52, 29.05], [-6.53, 5.44, 43.48], [-4.59, 4.33, 41.99], [-4.59, 6.56, 40.54], [-6.52, 5.45, 37.68], [-4.58, 4.34, 36.22], [-4.58, 6.57, 34.76], [-6.56, 5.44, 31.74], [-4.57, 4.33, 30.4], [-4.47, 6.53, 28.91]], "largest_force_eV_per_A": 0.035}, "notes_on_the_results": {"known_limit": "An outer plane is only partly filled on HfO₂(10-1) (which keeps O of a plane of O₂). Such a face's bare levels may be far from a real surface's, and so may the line-up where the crystals hardly bond. Against measurements of liquid metals on crystals with a gap, this method's works of separation did worse than predicting no change. They are those of ideal, clean faces, and can be many times the measured ones, above all on diamond, SiC and nitrides."}, "run_times": ["structure search with the learned potential PET-MAD and D3 (252 atoms): 397 s on 16 vCPUs (AMD EPYC).", "r²SCAN+rVV10 potentials and edges of a bulk crystal in our DFT code (12 atoms): 13 s on 16 vCPUs (AMD EPYC).", "HSE06 band edges of a bulk crystal in our DFT code (12 atoms): 9 s on 16 vCPUs (AMD EPYC).", "r²SCAN+rVV10 relaxation of a slab in our DFT code, 3 runs (72 to 252 atoms): 227 to 2,337 s each on 16 vCPUs (AMD EPYC, Intel Xeon).", "r²SCAN+rVV10 single point of a slab in our DFT code (252 atoms): 722 s on 60 vCPUs (AMD EPYC).", "r²SCAN+rVV10 single point of a slab in our DFT code, 2 runs (72 to 180 atoms): 85 to 821 s each on 16 vCPUs (AMD EPYC, Intel Xeon)."]}